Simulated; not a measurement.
{"formula": "As2Te2O9", "space_group": "Cc", "property": "orbital make-up of the electronic states", "method": {"name": "r²SCAN, with Löwdin's projections of the states", "program": "our DFT code", "known_error": "In our tests on 61 crystals, our DFT code and VASP agreed within 0.05 eV on a centre and 1 point on a share nine times in ten, but another choice of orbitals often changes a share by 10 to 60% of itself, and typically moves a centre by 0.1 eV, or by 0.3 for an early metal's d and 0.7 for a metal's p."}, "notes": ["Our DFT code projects the states on free atoms' orbitals, made orthogonal by Löwdin's method, and our own script averages over energy, so counts and shares are approximate.", "A shell's centre is the mean energy of the middle 80% of its filled states, over all its element's atoms, and its marks are the means around their 10% and 90% points. Its count includes its share of the bonds, so a formally empty shell has one too.", "What a shell has below the lowest energy that is counted, as in the 2s bands of N, O and F, is left out, so its count can be short.", "Energies are from the valence-band top, and states are counted down to −12 eV, or −17 for As 4s and Te 5s. A shell may have gaps between its marks, so its centre is a mean and needn't be a level. Weight in a distant band can pull a mark far out, and the centre too.", "The shares of the highest filled and the lowest empty state are means over any states that are degenerate with them. Those within 0.3 eV can differ, since a flatter band nearby can outweigh that state.", "The rest of the states lies in shells that aren't named, such as most elements' outer s, or in no orbital, as between the atoms.", "These states are calculated without spin–orbit coupling, which would split Te 5p.", "The remaining notes are on the crystal's structure and ground state.", "The gap in r²SCAN is typically 20 to 30% too narrow, by our tests."], "structure": {"cell": {"a": 5.562, "b": 14.016, "c": 9.927, "beta": 104.42}, "sites": [["As", "4a", 0, 0.0935, 0], ["As", "4a", 0.0626, 0.1878, 0.586], ["Te", "4a", 0.0276, 0.4645, 0.0559], ["Te", "4a", 0.2635, 0.2079, 0.2923], ["O", "4a", 0.0128, 0.1951, 0.4107], ["O", "4a", 0.0156, 0.2067, 0.9474], ["O", "4a", 0.0345, 0.294, 0.6602], ["O", "4a", 0.0881, 0.0924, 0.1769], ["O", "4a", 0.1932, 0.02, 0.9412], ["O", "4a", 0.2073, 0.4481, 0.4397], ["O", "4a", 0.3555, 0.1456, 0.6459], ["O", "4a", 0.3607, 0.3893, 0.1312], ["O", "4a", 0.483, 0.1121, 0.391]], "relaxed_in": "r²SCAN", "starting_structure": "a guess, made by putting other elements into another crystal's structure, and relaxing or resizing it with learned potentials"}, "values": {"filled_shells": {"As 4s": {"electrons_per_atom": 0.5, "centre_eV": -9.1, "lower_mark_eV": -11.3, "upper_mark_eV": -5.9}, "As 4p": {"electrons_per_atom": 1.2, "centre_eV": -5.18, "lower_mark_eV": -7.2, "upper_mark_eV": -2.7}, "Te 5s": {"electrons_per_atom": 1.5, "centre_eV": -8.24, "lower_mark_eV": -12.0, "upper_mark_eV": -0.3}, "Te 5p": {"electrons_per_atom": 1.8, "centre_eV": -5.07, "lower_mark_eV": -8.1, "upper_mark_eV": -1.0}, "O 2p": {"electrons_per_atom": 4.9, "centre_eV": -2.97, "lower_mark_eV": -7.0, "upper_mark_eV": -1.0}}, "shares_within_0.3_eV_of_the_valence_band_top_percent": {"O 2p": 71, "Te 5s": 16, "Te 5p": 9, "As 4p": 1, "the rest": 3}, "shares_within_0.3_eV_of_the_conduction_band_bottom_percent": {"Te 5p": 44, "O 2p": 18, "As 4s": 15, "As 4p": 3, "Te 5s": 2, "the rest": 18}, "shares_of_the_highest_filled_state_percent": {"O 2p": 73, "Te 5s": 14, "Te 5p": 11, "the rest": 2}, "shares_of_the_lowest_empty_state_percent": {"Te 5p": 43, "O 2p": 19, "As 4s": 17, "As 4p": 2, "Te 5s": 2, "the rest": 18}}, "ground_state": {"method": "r²SCAN", "program": "our DFT code", "energy_above_hull_meV_per_atom": 9, "magnetic_order": "none"}, "run_times": {"this_property": ["Our DFT code, r²SCAN single point with density of states (26 atoms, 75 k-points, 726-point k-mesh for the density of states): 2.5 min on 16 vCPUs (AMD EPYC)."]}}